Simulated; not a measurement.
{"formula": "Ti4IrBi2", "space_group": "I4/mcm", "property": "Bader charges", "method": {"name": "r²SCAN, with Bader's analysis of the density", "program": "our DFT code", "known_error": "In our tests on over 100 crystals, our DFT code's and VASP's mean charges of an element differed by 0.01 e in the median, and by about 0.3 e at most, in perchlorates, where our DFT code's match a calculation with all the electrons."}, "notes": ["A Bader charge is not an oxidation state: in a salt it's usually smaller, and in an alloy it also counts how the atoms share the space.", "Our own script averages the atoms' charges, and gives any maximum of the density on a bond between two like atoms of a non-metal or metalloid to those atoms.", "Electrons between the atoms, as in an electride, count as an atom's unless the density has a maximum there.", "The values leave out spin–orbit coupling.", "The remaining notes are on the crystal's structure and ground state.", "r²SCAN can give a metal moments that are too large, or that the real one lacks, and can choose the wrong order."], "caution": "The crystal's structure or ground state is in some doubt; see the notes after the results.", "values": {"mean_charges_e": {"Ti": 1.19, "Ir": -2.22, "Bi": -1.27}, "mean_basin_volumes_Å3": {"Ti": 12.4, "Ir": 23.5, "Bi": 35.2}}, "structure": {"cell": {"a": 10.585, "c": 5.13}, "sites": [["Ti", "16k", 0.0839, 0.2009, 0], ["Ir", "4a", 0, 0, 0.25], ["Bi", "8h", 0.1415, 0.6415, 0]], "relaxed_in": "r²SCAN", "starting_structure": "a guess, made by putting other elements into another crystal's structure, and relaxing or resizing it with learned potentials"}, "ground_state": {"method": "r²SCAN", "program": "our DFT code", "energy_above_hull_meV_per_atom": 0, "magnetic_order": "antiferromagnetic"}, "notes_on_the_results": {"notes": ["The remaining notes are on the crystal's structure and ground state.", "In its magnetic order, a distortion shifts atoms by up to 0.02 Å, which is averaged out in the structure that is given."]}, "run_times": {"this_property": ["Our DFT code, r²SCAN single point with Bader charges (14 atoms, 320 k-points, spin-polarised): 2.0 min on 16 vCPUs (AMD EPYC)."]}}